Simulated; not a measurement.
{"title": "N dissolved in Mo₃Si, between its sites and at its vacancies", "series": ["Light impurities in Mo₃Si, at Mo vacancies", "Light impurities in Mo₃Si, at Si vacancies", "Light impurities in Mo₃Si, between the sites", "N in silicides, at vacancies", "N in silicides, between the sites"], "method": "Plane-wave PAW DFT in VASP 6.6.1, in a neutral periodic cell of the ideal crystal, of fixed size, with no spin–orbit coupling. The supercells have no spin, though PBEsol tested the guest's main structures for a moment. The learned potentials PET-MAD-S 1.6 and PET-OMat-S 1.0 proposed structures and shaped the optimiser's steps, and give none of the values. r²SCAN relaxed them with quicker settings: a coarse 2×2×2 k-mesh, a smearing of 0.2 eV, a cutoff of 400 eV, and softer PAW datasets, some with fewer semicore shells. Those also gave the guest's force constants, by central differences with the host held still. Its final energies are single points at 500 eV, with the recommended or harder datasets, on a 4×4×4 mesh in the coarse mesh's density (Harris's energy), extrapolated from a smearing of 0.1 eV to none. For those each structure was given any symmetry that it had within 0.1 Å, and stretched to those datasets' lattice, which was relaxed at 800 eV. r²SCAN+rVV10, PBEsol and RPBE gave single points at those structures on the coarse mesh, stretched to each one's own lattice (for r²SCAN+rVV10 only to first order, by the pressure), and take r²SCAN's correction for the mesh and its force constants. Each relaxed its own gases and elements.", "search": "Each potential relaxed the guest from starts all over the crystal and within 2.8 Å of each vacancy, and shook the lowest forms. Forms with a neighbour of another element in the vacancy, and the guest at that neighbour's site, were also sought. r²SCAN screened the unlike low ones by single points, and relaxed the likeliest. A lower form can be missed, and the guest meets no other defect or guest. Twenty random cases were searched again, harder and from another seed but with the same potentials. They gave no lower interstitial, and one trap that was 0.04 eV lower. ", "definitions": "A solution energy is that of putting one guest atom in the crystal, in the lowest form found, and is positive where that costs energy. It's static unless it has the zero-point energies, of the guest and the gas alone. At a vacancy the guest may take the empty site or lie beside it, and the removed atom joins its own pure element (body-centred cubic Mo; diamond-cubic Si), so those energies are lower in a crystal that is poor in that element, and the sites are not for one equilibrium. A binding energy is that gained when an interstitial guest meets a vacancy that is already there. A solubility is the guests per host atom in equilibrium with 1 bar of each named gas, for an ideal gas and guests that don't meet. Above about −2 it only says how far the guest's activity must fall for the solution to be dilute, and any compound that the guest forms with the host would cap it. Values at a temperature count the guest's own harmonic vibrations and its equivalent places, but not the host's vibrations, expansion, melting or changes of phase, which can be worth a decade or two. A relaxation volume is the defect's swelling of the crystal at a fixed shape: the rise in the cell's pressure times its volume, over the bulk modulus for an even scaling of the perfect crystal. A free crystal's can differ much where the crystal is anisotropic or its atoms shift under pressure, and a small one even in sign. The strain energy is roughly what the even swelling would release, and hasn't been taken off.", "known_errors": "We found no sound measurement for this sort of guest and host, so these values are unchecked. In tests, a still finer mesh moved solution and binding energies by up to 0.07 eV (6%) in eight cases, harder datasets at 600 eV by up to 0.04 eV (1%) in six, and a self-consistent density moved five solution energies by up to 0.03 eV (1%). Seventeen metals' vacancies were within 3% of a second program's. The fine mesh's own correction can be 0.6 eV (20 to 60%), so the other methods, which borrow it, aren't wholly independent. The cell's size wasn't tested. Relaxation volumes come from the coarse mesh, and were up to 12% off for five interstitials, and probably about 20% for copper's vacancy, though one doubtful test gave 50%.", "host": {"name": "Mo₃Si", "structure": "Cr₃Si type (A15)", "space_group": "Pm-3n (223)", "r²SCAN lattice constants, Å": [4.89, 4.89, 4.89], "r²SCAN bulk modulus, under a uniform stretch with no relaxation, GPa": 265, "supercell": "128 sites, about 14 Å or more from their images", "formation energy, eV per atom": {"r²SCAN": -0.33, "r²SCAN+rVV10": -0.34, "PBEsol": -0.37, "RPBE": -0.31}, "r²SCAN mean Bader charges, e": {"Mo": 0.2, "Si": -0.61}}, "forms": {"as an interstitial": {"solution energy, eV": {"from N₂ gas": {"static": {"r²SCAN": 2.36, "r²SCAN+rVV10": 2.27, "PBEsol": 2.14, "RPBE": 2.6}, "with zero-point energies": {"r²SCAN": 2.39, "r²SCAN+rVV10": 2.3, "PBEsol": 2.18, "RPBE": 2.64}}, "from NH₃, leaving H₂": {"static": {"r²SCAN": 3.35, "r²SCAN+rVV10": 3.26, "PBEsol": 3.37, "RPBE": 3.42}, "with zero-point energies": {"r²SCAN": 2.94, "r²SCAN+rVV10": 2.85, "PBEsol": 2.97, "RPBE": 3.03}}}, "agreement": "r²SCAN, r²SCAN+rVV10, PBEsol and RPBE put the static solution energy from N₂ gas from 2.14 to 2.60 eV, a spread of 19% of r²SCAN's value.", "log₁₀ of the solubility in this form": {"under N₂": {"100 °C": {"r²SCAN": -35.8, "r²SCAN+rVV10": -34.5, "PBEsol": -32.8, "RPBE": -39.1}, "400 °C": {"r²SCAN": -21.5, "r²SCAN+rVV10": -20.8, "PBEsol": -19.9, "RPBE": -23.4}, "800 °C": {"r²SCAN": -14.8, "r²SCAN+rVV10": -14.4, "PBEsol": -13.8, "RPBE": -16.0}}, "under NH₃ and H₂": {"100 °C": {"r²SCAN": -39.0, "r²SCAN+rVV10": -37.8, "PBEsol": -39.4, "RPBE": -40.2}, "400 °C": {"r²SCAN": -20.8, "r²SCAN+rVV10": -20.1, "PBEsol": -21.0, "RPBE": -21.4}, "800 °C": {"r²SCAN": -12.1, "r²SCAN+rVV10": -11.7, "PBEsol": -12.2, "RPBE": -12.5}}}, "r²SCAN's lowest form": {"form": "The guest lies 1.26 Å from the nearest site, which is one of Si.", "guest's nearest atoms' distances, Å": {"Si": [1.69], "Mo": [1.99, 2.0]}, "guest's Bader charge, e": -1.78, "guest's Bader volume, Å³": 9.4, "quanta of the guest's vibrations, meV": [46, 74, 101], "relaxation volume, Å³": 9.4, "strain energy of the fixed cell, eV": 0.04, "atoms around the guest (x y z from it, Å)": "Si -0.87 1.31 0.61; Mo 1.92 -0.22 0.47; Mo -0.70 -1.64 -0.91; Mo 0.54 0.94 -1.95; Mo -0.61 -1.42 1.63; Mo 1.86 2.25 0.47; Mo -1.92 0.99 -2.06; Si 1.83 -1.50 -2.05; Mo 0.59 1.04 2.94; Mo -3.15 -0.25 0.44; Mo 1.82 -2.69 0.43"}}, "at the Mo vacancy": {"lone vacancy's formation energy, eV": {"r²SCAN": 2.24, "r²SCAN+rVV10": 2.35, "PBEsol": 2.36, "RPBE": 2.07}, "solution energy, with the making of the vacancy, eV": {"from N₂ gas": {"static": {"r²SCAN": 2.84, "r²SCAN+rVV10": 2.78, "PBEsol": 2.69, "RPBE": 3.03}, "with zero-point energies": {"r²SCAN": 2.84, "r²SCAN+rVV10": 2.78, "PBEsol": 2.7, "RPBE": 3.04}}, "from NH₃, leaving H₂": {"static": {"r²SCAN": 3.84, "r²SCAN+rVV10": 3.78, "PBEsol": 3.92, "RPBE": 3.85}, "with zero-point energies": {"r²SCAN": 3.39, "r²SCAN+rVV10": 3.34, "PBEsol": 3.49, "RPBE": 3.43}}}, "binding energy, eV": {"static": {"r²SCAN": 1.76, "r²SCAN+rVV10": 1.83, "PBEsol": 1.81, "RPBE": 1.64}, "with zero-point energies": {"r²SCAN": 1.79, "r²SCAN+rVV10": 1.87, "PBEsol": 1.84, "RPBE": 1.67}}, "agreement": "r²SCAN, r²SCAN+rVV10, PBEsol and RPBE put the static binding energy from 1.64 to 1.83 eV, a spread of 11% of r²SCAN's value.", "log₁₀ of the vacancies per host atom that would trap half of the guests": {"100 °C": {"r²SCAN": -24.5, "r²SCAN+rVV10": -25.5, "PBEsol": -25.2, "RPBE": -22.8}, "400 °C": {"r²SCAN": -13.8, "r²SCAN+rVV10": -14.3, "PBEsol": -14.2, "RPBE": -12.9}, "800 °C": {"r²SCAN": -8.8, "r²SCAN+rVV10": -9.2, "PBEsol": -9.1, "RPBE": -8.3}}, "in r²SCAN": {"form": "The guest lies 1.27 Å from the nearest site, which is one of Mo. Site with no atom of its own within 0.7 Å: Mo (1.3 Å from the guest).", "guest's nearest atoms' distances, Å": {"Si": [1.79], "Mo": [2.1, 2.21, 2.21]}, "guest's Bader charge, e": -1.69, "guest's Bader volume, Å³": 11.3, "quanta of the guest's vibrations, meV": [34, 59, 62], "relaxation volume, Å³": -3.2, "strain energy of the fixed cell, eV": 0.0, "atoms around the guest (x y z from it, Å)": "Si 0.91 -1.48 -0.43; Mo 1.73 1.13 -0.37; Mo 0.78 -0.08 2.07; Mo -1.61 -1.26 0.85; Mo -1.63 -1.29 -1.62; Si -1.65 1.19 2.10; Mo -2.67 1.15 -0.37; Mo 0.84 -0.07 -2.92; Mo 0.80 2.38 2.12; Mo 0.82 -2.54 2.09; Si -1.60 1.15 -2.80"}}, "at the Si vacancy": {"lone vacancy's formation energy, eV": {"r²SCAN": 3.72, "r²SCAN+rVV10": 3.86, "PBEsol": 3.92, "RPBE": 3.5}, "solution energy, with the making of the vacancy, eV": {"from N₂ gas": {"static": {"r²SCAN": 3.95, "r²SCAN+rVV10": 3.95, "PBEsol": 3.88, "RPBE": 3.97}, "with zero-point energies": {"r²SCAN": 3.97, "r²SCAN+rVV10": 3.97, "PBEsol": 3.9, "RPBE": 3.99}}, "from NH₃, leaving H₂": {"static": {"r²SCAN": 4.94, "r²SCAN+rVV10": 4.95, "PBEsol": 5.1, "RPBE": 4.79}, "with zero-point energies": {"r²SCAN": 4.52, "r²SCAN+rVV10": 4.52, "PBEsol": 4.69, "RPBE": 4.38}}}, "binding energy, eV": {"static": {"r²SCAN": 2.13, "r²SCAN+rVV10": 2.17, "PBEsol": 2.18, "RPBE": 2.14}, "with zero-point energies": {"r²SCAN": 2.14, "r²SCAN+rVV10": 2.19, "PBEsol": 2.2, "RPBE": 2.15}}, "agreement": "r²SCAN, r²SCAN+rVV10, PBEsol and RPBE put the static binding energy from 2.13 to 2.18 eV, a spread of 2% of r²SCAN's value.", "log₁₀ of the vacancies per host atom that would trap half of the guests": {"100 °C": {"r²SCAN": -29.3, "r²SCAN+rVV10": -29.9, "PBEsol": -30.0, "RPBE": -29.4}, "400 °C": {"r²SCAN": -16.4, "r²SCAN+rVV10": -16.8, "PBEsol": -16.8, "RPBE": -16.5}, "800 °C": {"r²SCAN": -10.5, "r²SCAN+rVV10": -10.7, "PBEsol": -10.7, "RPBE": -10.5}}, "in r²SCAN": {"form": "The guest lies 1.21 Å from the nearest site, which is one of Mo. Site with no atom of its own within 0.7 Å: Mo (1.2 Å from the guest). An atom of Mo (2.0 Å from the guest) stands on a site of Si.", "guest's nearest atoms' distances, Å": {"Mo": [1.98, 1.98, 2.09, 2.09]}, "guest's Bader charge, e": -1.28, "guest's Bader volume, Å³": 9.8, "quanta of the guest's vibrations, meV": [48, 60, 83], "relaxation volume, Å³": 3.3, "strain energy of the fixed cell, eV": 0.0, "atoms around the guest (x y z from it, Å)": "Mo 1.65 0.00 1.09; Mo -1.60 0.00 -1.17; Mo 0.83 1.27 -1.43; Mo 0.83 -1.27 -1.43; Si 0.72 -2.51 1.14; Si 0.72 2.51 1.14; Mo -2.74 0.00 1.15; Mo -1.74 -2.57 -0.10; Mo -1.74 2.57 -0.10; Si 3.19 0.00 -1.31"}}}, "run_times": ["a perfect crystal, relaxed in r²SCAN in VASP, 4 runs (1 to 8 atoms): 74 to 553 s each on 32 vCPUs (AMD EPYC, Intel Xeon).", "a perfect crystal, relaxed in PBEsol in VASP, 3 runs (1 to 8 atoms): 35 to 186 s each on 32 vCPUs (AMD EPYC).", "a perfect crystal, relaxed in RPBE in VASP, 3 runs (1 to 8 atoms): 33 to 226 s each on 32 vCPUs (AMD EPYC, Intel Xeon).", "a perfect crystal, relaxed in r²SCAN+rVV10 in VASP, 3 runs (1 to 8 atoms): 50 to 246 s each on 32 vCPUs (AMD EPYC).", "a reference gas, relaxed in r²SCAN in VASP, with its vibrations, 3 runs (2 to 4 atoms): 197 to 542 s each on 16 vCPUs (AMD EPYC).", "a reference gas, relaxed in PBEsol in VASP, with its vibrations, 3 runs (2 to 4 atoms): 131 to 211 s each on 16 vCPUs (AMD EPYC).", "a reference gas, relaxed in RPBE in VASP, with its vibrations, 3 runs (2 to 4 atoms): 90 to 210 s each on 16 vCPUs (AMD EPYC).", "a reference gas, relaxed in r²SCAN+rVV10 in VASP, with its vibrations, 3 runs (2 to 4 atoms): 550 to 1,448 s each on 16 vCPUs (AMD EPYC).", "single points in r²SCAN and r²SCAN+rVV10 in VASP, with Bader charges by critic2, and r²SCAN's levels on the fine mesh, 7 runs (127 to 129 atoms): 4,302 to 12,194 s each on 32 vCPUs (AMD EPYC, Intel Xeon).", "a PBEsol single point in VASP, on the coarse mesh, 7 runs (127 to 129 atoms): 1,280 to 1,842 s each on 16 vCPUs (AMD EPYC, Intel Xeon).", "a RPBE single point in VASP, on the coarse mesh, 7 runs (127 to 129 atoms): 1,435 to 2,523 s each on 16 vCPUs (AMD EPYC, Intel Xeon).", "a search for forms and paths with the learned potential PET-MAD-S 1.6, which only proposes structures (129 atoms): 1,326 s on 8 vCPUs (Intel Xeon).", "a search for forms and paths with the learned potential PET-OMat-S 1.0, which only proposes structures (129 atoms): 1,380 s on 8 vCPUs (AMD EPYC).", "the choice of the next runs, with any further paths from the learned potential PET-MAD-S 1.6, 5 runs: 1 to 5 s each on 4 vCPUs (AMD EPYC, Intel Xeon).", "a r²SCAN single point in VASP, to screen a proposed structure, 24 runs (127 to 129 atoms): 975 to 1,950 s each on 16 vCPUs (AMD EPYC, Intel Xeon).", "a r²SCAN relaxation in VASP, with the guest's force constants, 7 runs (128 to 129 atoms): 3,999 to 16,204 s each on 32 vCPUs (AMD EPYC, Intel Xeon).", "a r²SCAN search for a saddle in VASP, with the guest's force constants and a descent to its ends, 2 runs (129 atoms): 4,085 to 12,712 s each on 32 vCPUs (AMD EPYC).", "PBEsol single points in VASP, with and without spin, 4 runs (128 to 129 atoms): 3,825 to 5,447 s each on 16 vCPUs (AMD EPYC, Intel Xeon).", "a search for single sites' forms with the learned potential PET-MAD-S 1.6, which only proposes structures, 2 runs (127 atoms): 333 to 623 s each on 4 vCPUs (AMD EPYC).", "a search for single sites' forms with the learned potential PET-OMat-S 1.0, which only proposes structures, 2 runs (127 atoms): 167 to 230 s each on 4 vCPUs (AMD EPYC).", "a r²SCAN relaxation in VASP, 2 runs (127 atoms): 2,171 to 2,423 s each on 32 vCPUs (AMD EPYC).", "a search for the guest's forms at a vacancy with the learned potential PET-MAD-S 1.6, which only proposes structures, 4 runs (128 atoms): 286 to 597 s each on 8 vCPUs (AMD EPYC, Intel Xeon).", "a search for the guest's forms at a vacancy with the learned potential PET-OMat-S 1.0, which only proposes structures, 2 runs (128 atoms): 147 to 155 s each on 8 vCPUs (AMD EPYC, Intel Xeon)."]}